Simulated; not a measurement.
{"property": "segregation of a dopant, solute or vacancy to a planar fault", "host": "BN", "host_structure": "zinc-blende", "fault": "intrinsic stacking fault on (1 1 1)", "guest": "Se on a site of N, at a charge of +1", "series": ["Guests on sites of N at the intrinsic stacking fault on (1 1 1) in zinc-blende BN"], "definition": "A segregation energy is that of the cell with the guest at a site, less that with it at the reference, 10.7 Å from the fault's middle. A negative one means that the fault binds the guest. The cell has a uniform background of opposite charge, and no free carriers. The record is for this charge alone, which needn't be the stable one. The fault is polar: in r²SCAN an electron's potential energy steps by +0.083 eV across it, as the height rises towards the cation face. So a positive guest lies 0.083 eV higher anywhere below the fault, until free carriers screen the step. Its energies are shifted to count from the crystal on the other side, with the repeated cell's own field taken out. Every method takes r²SCAN's step, so they agree more than they otherwise would.", "method": "r²SCAN, with plane waves and PAW, in a fixed periodic cell of 264 sites, in which the faults lie 23 Å apart and the guest 8.8 Å from its images. The learned potential PET-MAD, which knows no charge, relaxed 24 starts, with the guest or its neighbours pushed off each site. r²SCAN relaxed every atom, from each ideal site, shaken and without symmetry. The plane waves faded out smoothly about a cutoff of 510 eV, with Gaussian smearing of 0.01 eV, and energies are taken to zero width. The k-mesh was 3×3×1, shifted off Γ. The DFT code's search for lower electronic states ran on each final structure, and included magnetic ones. HSE06 and PBEsol repeated the main sites as single points on r²SCAN's structures, at 480 and 480 eV. The structures were scaled by 0.999 for PBEsol, which brings the pure host to that functional's own volume. There is no spin–orbit coupling, and no vibration or temperature. Neighbours are listed out to 1.91 Å, or to 1.22 times the nearest one's distance if that is more.", "known_errors": "No segregation energy has been checked against a measurement. Wider or longer cells moved ten guests' energies by 0.003 eV (3%) on average, and at most by 0.019. A search with about three times the starts, and harder shakes, changed one of 32 cases drawn at random by over 0.01 eV: an interstitial H, by 0.08. None of those guests had a lone pair.", "segregation_energy_on_the_site_nearest_the_fault's_middle_eV": {"r2SCAN": -0.164, "HSE06": -0.15, "PBEsol": -0.17}, "agreement": "The methods agree on the sign. They span 0.02, or 12% of their mean size.", "lowest_site_near_the_fault": {"height_ang": 1.84, "segregation_energy_eV": {"r2SCAN": -0.181, "HSE06": -0.176, "PBEsol": -0.185}}, "sites": [{"height_ang": -0.26, "segregation_energy_eV": {"r2SCAN": -0.164, "HSE06": -0.15, "PBEsol": -0.17}, "r2SCAN": {"without_the_guest": {"stacking": "hexagonal", "neighbours_ang": "3 B at 1.566, 1 B at 1.575", "bader_charge_e": -2.26}, "neighbours_ang": "3 B at 1.849, 1 B at 1.858", "move_off_the_site_ang": 0.01, "bader_charge_e": -1.23, "gap_on_a_mesh_that_misses_the_band_edges_eV": 5.19}}, {"height_ang": 1.84, "segregation_energy_eV": {"r2SCAN": -0.181, "HSE06": -0.176, "PBEsol": -0.185}, "r2SCAN": {"without_the_guest": {"stacking": "hexagonal", "neighbours_ang": "3 B at 1.564, 1 B at 1.574", "bader_charge_e": -2.26}, "neighbours_ang": "3 B at 1.846, 1 B at 1.862", "move_off_the_site_ang": 0.0, "bader_charge_e": -1.24, "gap_on_a_mesh_that_misses_the_band_edges_eV": 5.2}}, {"height_ang": -2.36, "segregation_energy_eV": {"r2SCAN": 0.039}, "r2SCAN": {"without_the_guest": {"stacking": "cubic", "neighbours_ang": "4 B at 1.564", "bader_charge_e": -2.27}, "neighbours_ang": "4 B at 1.846", "move_off_the_site_ang": 0.0, "bader_charge_e": -1.24, "gap_on_a_mesh_that_misses_the_band_edges_eV": 4.94}}, {"height_ang": 3.93, "segregation_energy_eV": {"r2SCAN": -0.025}, "r2SCAN": {"without_the_guest": {"stacking": "cubic", "neighbours_ang": "4 B at 1.563", "bader_charge_e": -2.26}, "neighbours_ang": "3 B at 1.843, 1 B at 1.851", "move_off_the_site_ang": 0.0, "bader_charge_e": -1.25, "gap_on_a_mesh_that_misses_the_band_edges_eV": 4.99}}, {"height_ang": 10.18, "segregation_energy_eV": {"r2SCAN": 0.0}, "r2SCAN": {"without_the_guest": {"stacking": "cubic", "neighbours_ang": "4 B at 1.563", "bader_charge_e": -2.26}, "neighbours_ang": "3 B at 1.843, 1 B at 1.850", "move_off_the_site_ang": 0.0, "bader_charge_e": -1.24, "gap_on_a_mesh_that_misses_the_band_edges_eV": 4.65}}, {"height_ang": -10.7, "role": "the reference", "stands_at_eV": 0.082, "r2SCAN": {"without_the_guest": {"stacking": "cubic", "neighbours_ang": "4 B at 1.563", "bader_charge_e": -2.26}, "neighbours_ang": "3 B at 1.843, 1 B at 1.850", "move_off_the_site_ang": 0.0, "bader_charge_e": -1.24, "gap_on_a_mesh_that_misses_the_band_edges_eV": 4.61}}], "clean_fault_r2SCAN": {"energy_mJ_per_m2": 208, "expansion_along_the_normal_ang": 0.037, "volume_for_each_site_ang3": 5.89}, "perfect_crystal_r2SCAN": {"space_group": "F-43m (216)", "unstrained_cell_to_which_the_indices_refer": {"a_ang": 3.61, "b_ang": 3.61, "c_ang": 3.61, "alpha": 90.0, "beta": 90.0, "gamma": 90.0}, "bulk_modulus_at_fixed_shape_and_sites_GPa": 391, "unstrained_gap_eV": 5.0}, "structures_r2SCAN": {"about": "The atoms are those nearest the guest, in Å from it, with z along the fault's normal.", "cell_ang": [[7.657, -4.421, 0.0], [0.0, 8.842, 0.0], [0.0, 0.0, 22.962]], "at_a_height_of_-0.26_ang": ["Se 0.000 0.000 0.000", "B 1.502 0.867 0.640", "B 0.000 -1.735 0.640", "B -1.502 0.867 0.640", "B 0.000 0.000 -1.858", "N 1.319 2.256 0.020", "N 2.613 0.015 0.020", "N -1.294 -2.270 0.020", "N 1.294 -2.270 0.020", "N -2.613 0.015 0.020", "N -1.319 2.256 0.020", "N 1.301 0.751 -2.163", "N 0.000 -1.503 -2.163", "N -1.301 0.751 -2.163", "N 1.317 0.760 2.167", "N -1.317 0.760 2.167", "N 0.000 -1.520 2.167", "B 0.000 0.000 2.670"], "at_the_reference": ["Se 0.000 0.000 0.000", "B -1.502 -0.867 0.624", "B 1.502 -0.867 0.624", "B 0.000 1.734 0.624", "B 0.000 0.000 -1.850", "N 1.297 2.269 0.010", "N 2.613 -0.011 0.010", "N -1.316 -2.258 0.010", "N 1.316 -2.258 0.010", "N -2.613 -0.011 0.010", "N -1.297 2.269 0.010", "N 1.301 0.751 -2.151", "N 0.000 -1.503 -2.151", "N -1.301 0.751 -2.151", "N -1.317 -0.760 2.142", "N 1.317 -0.760 2.142", "N 0.000 1.520 2.142"]}, "run_times": ["r²SCAN relaxation of the perfect crystal, in the DFT code (2 atoms): 6 s on 8 vCPUs (AMD EPYC).", "r²SCAN relaxation of a fault, with single points of it and of the perfect crystal, in the DFT code, 2 runs (22 to 46 atoms): 34 to 106 s each on 16 vCPUs (AMD EPYC).", "a search of a guest's sites and forms on the learned potential PET-MAD (264 atoms): 227 s on 16 vCPUs (Intel Xeon).", "r²SCAN runs of the wide cell without a guest, in the DFT code, 2 runs (264 atoms): 26 to 66 s each on 16 vCPUs (AMD EPYC, Intel Xeon).", "r²SCAN relaxation and single point of a guest at one site, in the DFT code, 6 runs (264 atoms): 209 to 705 s each on 16 vCPUs (AMD EPYC, Intel Xeon).", "HSE06 single points on r²SCAN's structures, in the DFT code (264 atoms): 64 s on one H100.", "PBEsol search for the perfect crystal's volume, in the DFT code (2 atoms): 4 s on 8 vCPUs (AMD EPYC).", "PBEsol single points on r²SCAN's structures, in the DFT code, 3 runs (264 atoms): 120 to 182 s each on 16 vCPUs (Intel Xeon)."]}